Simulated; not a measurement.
{"formula": "La2GeRuO8", "space_group": "C2", "property": "phonon spectrum", "method": {"name": "harmonic phonons by finite displacements in r²SCAN", "program": "Our DFT code for the forces and phonopy 4.13 for the interpolation, with our own scripts for the force constants and sums", "known_error": "In our tests of r²SCAN, 11 of 136 crystals with a measured structure had an imaginary mode, and in 7 crystals whose lowest mode was at 20i to 73i cm⁻¹, VASP's lay within 9 cm⁻¹ of it."}, "notes": ["The force constants are from frozen waves at 6 distinct wavevectors, on a superlattice that is at least 10 Å across.", "The LO–TO splitting is from Born charges and ε∞ found by perturbation theory in our DFT code with PBEsol+U, on the crystal as relaxed in PBEsol+U, with a U of 3.5 eV on Ru, so the longitudinal modes and the highest frequency are less sure than the rest.", "The optical frequencies at Γ are without the shift of the longitudinal modes.", "The zone's boundary is listed only where a wave doubles the cell.", "The dispersion's lines are in the reciprocal axes of the conventional cell, and run from Γ up to the wave that doubles the primitive cell. A point with * is interpolated, which is least sure for the lowest branches, and can make a real mode imaginary. At ζ = 0 the longitudinal modes have their shift for that direction.", "A negative frequency is an imaginary one.", "Wavevectors q are in the reciprocal axes of the conventional cell. After ≡ comes the shortest equivalent one.", "The remaining notes are on the crystal's structure and ground state.", "r²SCAN can choose the wrong magnetic order, or give one to a crystal that really has none."], "caution": "Some of these results are doubtful; see the notes after them.", "values": {"has_imaginary_modes": true, "most_imaginary_frequency_cm-1": -82, "most_imaginary_at": "q = (1, 0, 0) ≡ (0, 1, 0)", "highest_frequency_cm-1": 797, "optical_frequencies_at_gamma_cm-1": [-66, 104, 125, 126, 139, 147, 157, 186, 196, 205, 223, 228, 238, 275, 282, 299, 319, 330, 336, 338, 367, 384, 415, 425, 479, 621, 647, 650, 680, 699, 721, 747, 791], "highest_longitudinal_frequency_at_gamma_cm-1": 795, "frequencies_at_zone_boundary_cm-1": {"q = (1, 0, 0) ≡ (0, 1, 0)": [-82, 74, 82, 86, 106, 123, 135, 136, 148, 150, 168, 183, 195, 225, 228, 231, 255, 297, 305, 329, 336, 354, 363, 380, 382, 412, 440, 486, 626, 648, 681, 689, 699, 756, 768, 794], "q = (0, 0, 1/2)": [-34, 73, 97, 102, 112, 126, 138, 144, 152, 177, 185, 190, 202, 212, 241, 266, 267, 273, 297, 302, 334, 349, 367, 385, 387, 421, 423, 433, 643, 645, 664, 700, 737, 741, 752, 775], "q = (1, 0, 1/2)": [7, 74, 94, 96, 108, 117, 132, 136, 154, 171, 196, 198, 206, 221, 225, 250, 274, 281, 296, 313, 317, 368, 376, 387, 388, 416, 419, 431, 637, 654, 667, 698, 729, 741, 760, 772], "q = (1/2, 1/2, 0)": [59, 86, 93, 104, 109, 113, 131, 160, 162, 167, 175, 191, 199, 206, 219, 230, 275, 293, 302, 328, 340, 344, 352, 387, 405, 415, 423, 444, 632, 653, 662, 694, 724, 753, 775, 791], "q = (1/2, 1/2, 1/2)": [66, 79, 90, 112, 117, 131, 139, 150, 154, 172, 176, 193, 201, 213, 224, 252, 267, 279, 306, 325, 333, 363, 365, 382, 403, 413, 415, 437, 644, 648, 660, 687, 721, 748, 775, 786]}, "dispersion_cm-1": {"(ζ, 0, 0)": {"ζ = 0": [0, 0, 0, 24, 104, 125, 126, 141, 157, 178, 191, 196, 213, 223, 236, 238, 276, 282, 312, 330, 330, 338, 352, 381, 385, 415, 425, 479, 624, 650, 662, 699, 721, 747, 766, 791], "ζ = 1/2*": [66, 80, 90, 99, 116, 122, 130, 155, 159, 169, 175, 197, 198, 204, 220, 232, 267, 293, 304, 328, 335, 345, 366, 387, 394, 416, 423, 445, 631, 655, 663, 693, 731, 747, 770, 795], "ζ = 1": [-82, 74, 82, 86, 106, 123, 135, 136, 148, 150, 168, 183, 195, 225, 228, 231, 255, 297, 305, 329, 336, 354, 363, 380, 382, 412, 440, 486, 626, 648, 681, 689, 699, 756, 768, 794]}, "(0, ζ, 0)": {"ζ = 0": [-66, 0, 0, 0, 104, 126, 126, 139, 147, 174, 186, 201, 205, 223, 228, 257, 275, 295, 299, 319, 334, 336, 338, 367, 384, 425, 465, 481, 621, 647, 675, 680, 699, 746, 773, 795], "ζ = 1/2*": [-77, 44, 60, 77, 98, 118, 125, 137, 149, 173, 176, 188, 200, 225, 229, 244, 263, 300, 300, 322, 334, 347, 357, 365, 383, 420, 452, 484, 624, 647, 680, 681, 699, 750, 771, 795], "ζ = 1": [-82, 74, 82, 86, 106, 123, 135, 136, 148, 150, 168, 183, 195, 225, 228, 231, 255, 297, 305, 329, 336, 354, 363, 380, 382, 412, 440, 486, 626, 648, 681, 689, 699, 756, 768, 794]}, "(0, 0, ζ)": {"ζ = 0": [-49, 0, 0, 0, 105, 125, 129, 140, 157, 172, 193, 196, 220, 223, 230, 238, 275, 282, 299, 319, 330, 338, 365, 373, 390, 415, 425, 479, 627, 650, 656, 697, 721, 747, 774, 791], "ζ = 1/6*": [-54, 38, 63, 78, 109, 125, 135, 145, 161, 175, 185, 194, 204, 221, 231, 237, 274, 284, 300, 315, 331, 340, 369, 373, 391, 415, 423, 462, 633, 649, 659, 696, 717, 747, 775, 790], "ζ = 1/4*": [-52, 59, 79, 100, 118, 127, 135, 144, 161, 173, 180, 195, 200, 216, 227, 243, 272, 286, 299, 311, 332, 343, 371, 372, 392, 416, 422, 449, 638, 647, 663, 697, 713, 747, 776, 785], "ζ = 1/2": [-34, 73, 97, 102, 112, 126, 138, 144, 152, 177, 185, 190, 202, 212, 241, 266, 267, 273, 297, 302, 334, 349, 367, 385, 387, 421, 423, 433, 643, 645, 664, 700, 737, 741, 752, 775]}}, "density_of_states": {"bin_width_cm-1": 40, "percent_of_modes": [1, 4, 8, 10, 10, 8, 5, 7, 7, 8, 7, 2, 0, 0, 0, 2, 7, 4, 4, 5], "percent_imaginary": 1.0}, "mean_frequency_cm-1": null, "zero_point_energy_meV_per_atom": null, "vibrational_entropy_J_per_K_mol_atoms": null, "isochoric_heat_capacity_J_per_K_mol_atoms": null}, "structure": {"cell": {"a": 7.178, "b": 11.668, "c": 5.023, "beta": 130.2}, "sites": [["La", "2a", 0, 0, 0], ["La", "2b", 0, 0.2664, 0.5], ["Ge", "2a", 0, 0.5164, 0], ["Ru", "2b", 0, 0.7232, 0.5], ["O", "4c", 0.1292, 0.8288, 0.3973], ["O", "4c", 0.1495, 0.4295, 0.9036], ["O", "4c", 0.2043, 0.5989, 0.3915], ["O", "4c", 0.2347, 0.175, 0.0744]], "relaxed_in": "r²SCAN", "starting_structure": "a guess, made by putting other elements into another crystal's structure, and relaxing or resizing it with learned potentials"}, "ground_state": {"method": "r²SCAN", "program": "our DFT code", "energy_above_hull_meV_per_atom": 20, "magnetic_order": "antiferromagnetic"}, "notes_on_the_results": {"notes": ["There are imaginary modes at 3 of the 6 wavevectors that were calculated. The lowest calculated mode is 82i cm⁻¹ at the zone-boundary point q = (1, 0, 0) ≡ (0, 1, 0). It has 42% of its kinetic energy on O, 30% on La and 18% on Ru, and moves the atoms mostly along a. O moves furthest. So the crystal would distort at 0 K, unless zero-point motion prevents it. Heat can make such a structure stable, which harmonic phonons can't show.", "The sums over the modes don't count as values, since they need every mode to be real. With every imaginary mode, which is 1.0% of all, taken as a real one of the same size, the sums over the zone give a mean frequency of 343 cm⁻¹, a zero-point energy of 63.8 meV per atom, and at 298 K an entropy of 21.8 and a heat capacity of 19.3 J/(K·mol of atoms). The lowest gap in the spectrum runs from 486 to 621 cm⁻¹.", "The forces are those of its calculated antiferromagnetic order at 0 K.", "The remaining notes are on the crystal's structure and ground state.", "Without a U, the gap in r²SCAN of a compound with moments on an open d shell can be several times too narrow.", "The ground state leaves out spin–orbit coupling, which is strong on Ru, and can change or remove the moments, and with them the order and any gap."]}, "run_times": {"this_property": ["Our DFT code, r²SCAN single point, 171 runs (spin-polarised): from 22 s (24 atoms, 180 k-points) to 2.2 min (48 atoms, 90 k-points) on 16 vCPUs, summing to 3.4 h.", "Our DFT code, PBEsol+U single point, 4 runs (24 atoms, spin-polarised): from 14 s (16 k-points, light settings) to 26 s (32 k-points) on 4 vCPUs (AMD EPYC), summing to 80 s.", "Our DFT code, PBEsol+U single point (24 atoms, 128 k-points, spin-polarised): 29 s on 16 vCPUs (AMD EPYC).", "Our DFT code, PBEsol+U search for the lowest filling of the orbitals, 2 runs (24 atoms, 8 k-points, spin-polarised, light settings): 10 to 38 s each on 4 vCPUs (AMD EPYC).", "Our DFT code, PBEsol+U relaxation (24 atoms, 60 k-points, spin-polarised, 7 steps): 32 s on 16 vCPUs (AMD EPYC).", "Our DFT code, PBEsol+U single point with band energies, 2 runs (24 atoms, 128 k-points, spin-polarised): 22 s (bands at 10 k-points) and 39 s (bands at 132 k-points) on 16 vCPUs (AMD EPYC).", "Our DFT code, PBEsol+U DFPT permittivity and Born charges with their ground state (24 atoms, 128 k-points, further k-points of its own for the field's response, spin-polarised): 96 s on 16 vCPUs (AMD EPYC).", "phonopy, phonon spectrum and thermal properties from given force constants (12 atoms): 8 s on 4 vCPUs (AMD EPYC).", "phonopy, phonon density of states from given force constants (12 atoms): 5 s on 4 vCPUs (AMD EPYC).", "phonopy, phonon dispersion from given force constants (12 atoms): 3 s on 4 vCPUs (AMD EPYC).", "Together these used 55 vCPU-hours."]}}